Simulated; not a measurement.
{"series": "Adsorption of NHx on a free monolayer of MoS₂", "what_changes": "the number of H", "about": "These values are gathered from the members' own records, and the series may have further members that aren't given here. A pair of members is compared in the methods that have both. The methods disagree on it if two put it in opposite orders, each by more than any stated margin, and it's otherwise too close to tell if one is within that margin. Signs are counted likewise. A percentage is null where the mean size is within the margin. Agreement between methods doesn't show that they're right.", "quantities": [{"quantity": "adsorption energy, in eV", "methods_and_checks": ["Plane-wave PAW DFT, with one adsorbate in a periodic slab's cell. A learned potential proposed the poses, r²SCAN+rVV10 relaxed the best, and the other functionals took its lowest structure, which they relaxed again on metals and left as it was elsewhere, so another form may be lower in them. Each value is for the lowest structure found in which the adsorbate stays whole, counted from the clean slab and the free adsorbate, and is negative for binding. A member that reacted in every start, or in effect in its lowest structure, is missing. Reactions weren't searched for and no barrier was calculated, so a member with no remark on a lower product may be only metastable too. Members can also differ in their cell, as each one's coverage shows, and unlike surfaces in their slab's thickness and in how fully they're ended."], "members": [{"member": "N", "note": "0.7 per nm²; N bonded to the surface's S at 1.53 Å; its class is unchecked against measurements", "r²SCAN+rVV10": -1.12, "rev-vdW-DF2": -1.46, "RPBE-D3": -1.42, "HSE06-D3": -1.05, "ωB97M-V": -0.69}, {"member": "NH", "note": "0.7 per nm²; N bonded to the surface's S at 1.55 Å; its class is unchecked against measurements", "r²SCAN+rVV10": -1.78, "rev-vdW-DF2": -2.0, "RPBE-D3": -1.83, "HSE06-D3": -1.78, "ωB97M-V": -1.56}, {"member": "NH2", "note": "0.7 per nm²; no bond to the surface; its class is unchecked against measurements", "r²SCAN+rVV10": -0.18, "rev-vdW-DF2": -0.23, "RPBE-D3": -0.19, "HSE06-D3": -0.2, "ωB97M-V": -0.17}, {"member": "NH3", "note": "0.7 per nm²; no bond to the surface; its class is unchecked against measurements", "r²SCAN+rVV10": -0.17, "rev-vdW-DF2": -0.17, "RPBE-D3": -0.15, "HSE06-D3": -0.19, "ωB97M-V": -0.18}], "agreement": {"margin": 0.05, "all methods": {"on_each_member's_sign": {"agree": 4, "disagree": 0}, "on_each_pair's_order": {"agree": 5, "disagree": 0, "too_close_to_tell": 1}}, "rev-vdW-DF2 against r²SCAN+rVV10": {"on_each_member's_sign": {"agree": 4, "disagree": 0}, "on_each_pair's_order": {"agree": 5, "disagree": 0, "too_close_to_tell": 1}, "mean_difference": -0.152, "mean_absolute_difference_as_percent_of_the_mean_size": 18.8, "mean_absolute_difference_in_changes_between_members_as_percent_of_their_mean_size": 20.6}, "RPBE-D3 against r²SCAN+rVV10": {"on_each_member's_sign": {"agree": 4, "disagree": 0}, "on_each_pair's_order": {"agree": 5, "disagree": 0, "too_close_to_tell": 1}, "mean_difference": -0.085, "mean_absolute_difference_as_percent_of_the_mean_size": 11.7, "mean_absolute_difference_in_changes_between_members_as_percent_of_their_mean_size": 17.3}, "HSE06-D3 against r²SCAN+rVV10": {"on_each_member's_sign": {"agree": 4, "disagree": 0}, "on_each_pair's_order": {"agree": 5, "disagree": 0, "too_close_to_tell": 1}, "mean_difference": 0.0075, "mean_absolute_difference_as_percent_of_the_mean_size": 3.4, "mean_absolute_difference_in_changes_between_members_as_percent_of_their_mean_size": 5.0}, "ωB97M-V against r²SCAN+rVV10": {"on_each_member's_sign": {"agree": 4, "disagree": 0}, "on_each_pair's_order": {"agree": 5, "disagree": 0, "too_close_to_tell": 1}, "mean_difference": 0.163, "mean_absolute_difference_as_percent_of_the_mean_size": 20.6, "mean_absolute_difference_in_changes_between_members_as_percent_of_their_mean_size": 26.5}}}]}